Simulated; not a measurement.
{"formula": "V2Ru5As", "space_group": "Pbam", "property": "Bader charges", "method": {"name": "r²SCAN, with Bader's analysis of the density", "program": "our DFT code", "known_error": "In our tests on over 100 crystals, our DFT code's and VASP's mean charges of an element differed by 0.01 e in the median, and by about 0.3 e at most, in perchlorates, where our DFT code's match a calculation with all the electrons."}, "notes": ["Sites are numbered by element in the order of the structure's list, and are given only where an element's atoms differ by 0.05 e or more.", "A Bader charge is not an oxidation state: in a salt it's usually smaller, and in an alloy it also counts how the atoms share the space.", "Our own script averages the atoms' charges, and gives any maximum of the density on a bond between two like atoms of a non-metal or metalloid to those atoms.", "Electrons between the atoms, as in an electride, count as an atom's unless the density has a maximum there."], "values": {"mean_charges_e": {"V": 1.21, "Ru": -0.45, "As": -0.14}, "charges_of_unlike_sites_e": {"Ru1": -0.44, "Ru2": -0.48, "Ru3": -0.43}, "mean_basin_volumes_Å3": {"V": 9.0, "Ru": 15.2, "As": 13.4}}, "structure": {"cell": {"a": 5.276, "b": 10.19, "c": 4.002}, "sites": [["V", "4g", 0.1481, 0.1444, 0], ["Ru", "2b", 0, 0, 0.5], ["Ru", "4g", 0.178, 0.3916, 0], ["Ru", "4h", 0.1046, 0.7416, 0.5], ["As", "2d", 0, 0.5, 0.5]], "relaxed_in": "r²SCAN", "starting_structure": "a guess, made by putting other elements into another crystal's structure, and relaxing or resizing it with learned potentials"}, "ground_state": {"method": "r²SCAN", "program": "our DFT code", "energy_above_hull_meV_per_atom": 0, "magnetic_order": "none"}, "run_times": {"this_property": ["Our DFT code, r²SCAN single point with Bader charges (16 atoms, 440 k-points): 22 s on 16 vCPUs (AMD EPYC)."]}}